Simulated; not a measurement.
{"series": "Competing phases: rock-salt MO with 1 Ca for M in 16 formula units, stress-free", "what_changes": "M", "about": "These values are gathered from the members' own records, and the series may have further members that aren't given here. A pair of members is compared in the methods that have both. The methods disagree on it if two put it in opposite orders, each by more than any stated margin, and it's otherwise too close to tell if one is within that margin. Signs are counted likewise. A percentage is null where the mean size is within the margin. Agreement between methods doesn't show that they're right.", "quantities": [{"quantity": "its energy over the compounds into which it could split, in meV per formula unit", "methods_and_checks": ["DFT in VASP at 0 K, in small ordered cells, from structures that the learned potential PET-MAD proposed. Each functional has its own relaxations, but for HSE06, which is on the r²SCAN+rVV10 structures. For such cells it has no check against measurements. A doped cell is one arrangement in one shape of cell, either of which can decide the sign of a change."], "members": [{"member": "Ba", "r²SCAN+rVV10": 48.2, "PBEsol": 42.0, "LDA": 45.7, "HSE06": 44.8}, {"member": "Mg", "r²SCAN+rVV10": 64.2, "PBEsol": 52.1, "LDA": 54.6, "HSE06": 62.3}], "agreement": {"margin": 1.5, "all methods": {"on_each_member's_sign": {"agree": 2, "disagree": 0}, "on_each_pair's_order": {"agree": 1, "disagree": 0}}, "PBEsol against r²SCAN+rVV10": {"on_each_member's_sign": {"agree": 2, "disagree": 0}, "on_each_pair's_order": {"agree": 1, "disagree": 0}, "mean_difference": -9.15, "mean_absolute_difference_as_percent_of_the_mean_size": 16.3, "mean_absolute_difference_in_changes_between_members_as_percent_of_their_mean_size": 36.9}, "LDA against r²SCAN+rVV10": {"on_each_member's_sign": {"agree": 2, "disagree": 0}, "on_each_pair's_order": {"agree": 1, "disagree": 0}, "mean_difference": -6.05, "mean_absolute_difference_as_percent_of_the_mean_size": 10.8, "mean_absolute_difference_in_changes_between_members_as_percent_of_their_mean_size": 44.4}, "HSE06 against r²SCAN+rVV10": {"on_each_member's_sign": {"agree": 2, "disagree": 0}, "on_each_pair's_order": {"agree": 1, "disagree": 0}, "mean_difference": -2.65, "mean_absolute_difference_as_percent_of_the_mean_size": 4.7, "mean_absolute_difference_in_changes_between_members_as_percent_of_their_mean_size": 9.4}}}]}